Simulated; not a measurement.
{"property": "local vibrational modes of a defect", "host": "monoclinic HfO₂", "formula": "HfO2", "defect": "S on a site of O paired with Y on a site of Hf", "symbol": "S_O–Y_Hf", "charge": "+3", "space_group_of_the_host": "P2_1/c", "series": ["Local modes of S on a site of O paired with another defect, in monoclinic HfO₂", "Local modes of S_O–Y_Hf in monoclinic HfO₂, by charge", "Local modes of S_O–Y_Hf(+3) across hosts"], "method": "Every value is calculated by DFT, and not measured, in the plane-wave PAW program VASP 6.6.1, and is in the meta-GGA r²SCAN unless it's under another method's name. The cell has 144 sites, on the lattice of r²SCAN in our DFT code, with one mean-value k-point, a cutoff of 500 eV and the PAW files Hf_sv_GW, O_GW_new, S_GW and Y_sv. Its charge has a uniform background, and its forces no correction for that. Each run began with a rough one in PBEsol, from neutral atoms, whose mismatch in charge can set off a BRMIX warning there. The form and spin that it starts from were the lowest at this charge in HSE06, in a search of many sites, shapes and spins in our DFT code, on an earlier build, in which this charge is stable for some Fermi levels. That leaves out states whose carrier spreads into the host's bands. Such a search misses a lower form in about 4% of cases. r²SCAN relaxed that start, and moved the light atom (S#1) by ±0.02 Å along three axes. The other force constants began as the perfect supercell's in r²SCAN, with guessed springs for new bonds. Those that a local mode needs were then calculated, by further moves along it, until at least 95% of it lay along calculated moves. That analysis is by our own code. To compare methods, the GGAs PBEsol and RPBE were each set to relax the defect in that cell, and to move one light atom there along its stiffest axis. All keep that one lattice. Each method's own would change its values. There is no dispersion term, spin–orbit coupling, temperature or zero-point expansion of the lattice.", "lab_check": "For modes of heavier atoms, r²SCAN passed a check against 45 measured lines in semiconductors, with none in an oxide. It found no mode for one. Its harmonic values of the rest were 2.0% off on average and 9% at worst, and its changes between defects in one host were 8% off, with the right sign in 269 of the 270 that were over 3%. HSE06 was about 2% off, and PBEsol and RPBE 3 to 4% too low. Over both H and heavier atoms, 45 isotope shifts were 4.6% off. Most of the measured lines were read in abstracts, reviews and tables, and no mode in a gap of the host's bands was among them.", "known_error": "Most defects' modes in such crystals differ by under 3% between this cell and a smaller one. But among those for which the smaller was given up, as here, they differed by up to 15%, and no cell larger than this one was tried. Harder PAW files at 950 eV changed 115 defects' modes by 0.5% on average and 7% at most. Moving every atom changed three defects' by at most 0.2%. A mode near a band's edge can count as local in one cell and not in another, and one can be missed if it's weakly localised, above all in a gap, or if it lies mostly on a displaced neighbour. Under 1,000 cm⁻¹ HSE06's values, which come from its forces, are now and then rough. ", "definitions": "A local mode here lies outside the perfect crystal's phonon bands (over 1% above their top, or in a gap and 2.5% clear of them), and has at least 30% of its kinetic energy on the light atoms and their neighbours. The defect's other atoms may have modes of their own, which are given apart, and only where they were calculated and lie over 2% above the bands. The point group is that of the atoms within about 3 Å of the defect, to 0.05 Å. Modes that it makes degenerate are given as one, at their mean, since the cell's shape and its k-points can split them, and can lower the point group too. Wavenumbers are harmonic unless they're called anharmonic, and are for each element's commonest isotope. Whether a mode shows in infrared absorption or Raman scattering isn't calculated. A light atom's force constants and own wavenumbers are with every other atom held, along its three principal axes, and aren't lines of a spectrum. Its quartiles are those of the wavenumbers among which its kinetic energy along that axis is shared once all atoms move. Inside the host's bands these are rough, since they rest mostly on the perfect crystal's force constants, and are no sharp lines. A small v is a vacancy.", "notes": ["In the search r²SCAN preferred a somewhat different structure, so in r²SCAN this one may be metastable.", "A smaller cell, of 96 sites, was tried first and given up. A light atom's bond came out 21.9% off the search's.", "In a cell of 96 sites with one k-point its structure, its electrons or its highest mode changed, so the methods aren't compared there, and HSE06 wasn't run.", "Its values may then still depend on the cell's size and the k-points."], "structure_in_r²SCAN": {"shape": "One S lies between the sites, with 3 O at 1.64 to 1.98 Å, 3 Hf at 2.52 to 3.02 Å and 1 Y at 3.09 Å. One Y lies on a 7-fold site of Hf, with 6 O at 2.12 to 2.30 Å and 1 S at 3.09 Å. A 3-fold site of O is empty, 1.97 Å from the S and 2.29 Å from the Y. Those two atoms are 3.09 Å apart.", "point_group": "C1", "atoms_Å": {"S#1": "0.000 0.000 0.000", "O#2": "0.229 1.486 -0.664", "O#3": "-0.051 -0.697 -1.599", "O#4": "-0.057 0.945 1.744", "Hf#5": "1.925 0.169 -1.618", "Hf#6": "-1.977 -0.080 1.628", "Hf#7": "1.255 2.503 1.134", "Y#8": "-1.331 -2.530 -1.165"}, "largest_force_left_eV/Å": 0.006}, "electrons_in_r²SCAN": {"net_spin_μB": 0, "least_gap_within_one_spin_at_the_k_point_eV": 2.98, "energies_of_other_net_spins_above_it_unrelaxed_eV": {"2 μB": 2.59}}, "top_of_the_host's_phonon_bands_in_r²SCAN": "820 cm⁻¹, from the force constants of a perfect cell of 144 sites. Those lack the long-range field of the longest longitudinal optical waves, which may lie higher, or in a gap. Without that field a gap among the optical bands can also close, and a mode in it then isn't listed.", "local_modes": "In r²SCAN none was found about S#1, whose motion is shared among the host's own modes, or only weakly localised.", "light_atoms_in_r²SCAN": [{"atom": "S#1", "neighbours_Å": {"O#2": 1.643, "O#3": 1.745, "O#4": 1.984, "Hf#5": 2.52, "Hf#6": 2.563, "Hf#7": 3.021, "Y#8": 3.087}, "principal_axes": [{"axis": "0.35 0.83 -0.43", "force_constant_eV/Å²": 28.6, "own_wavenumber_cm⁻¹": 493, "quartiles_cm⁻¹": [250, 340, 700]}, {"axis": "0.78 -0.52 -0.36", "force_constant_eV/Å²": 20.0, "own_wavenumber_cm⁻¹": 412, "quartiles_cm⁻¹": [350, 430, 450]}, {"axis": "0.52 0.21 0.83", "force_constant_eV/Å²": 11.8, "own_wavenumber_cm⁻¹": 317, "quartiles_cm⁻¹": [150, 260, 340]}]}], "own_wavenumber_of_S#1_along_its_stiffest_axis": {"by_method_cm⁻¹": {"r²SCAN": 493, "PBEsol": 480, "RPBE": 469}, "methods'_range_as_%_of_their_mean": 4.9}, "bonds_by_method_Å": {"S#1–O#2": {"r²SCAN": 1.643, "PBEsol": 1.652, "RPBE": 1.669}}, "host_crystal": {"primitive_cell_Å": ["5.1136 0.0000 -0.0068", "0.0000 5.1816 0.0000", "-0.8647 0.0000 5.2237"], "supercell_matrices": {"144 sites": [[-1, 2, -1], [1, 2, 1], [2, -1, -1]]}}, "run_times": ["r²SCAN relaxation, force constants and local modes, in VASP, in the small cell (96 atoms): 9,577 s on 16 vCPUs (AMD EPYC).", "r²SCAN relaxation, force constants and local modes, in VASP, in the main cell (144 atoms): 7,673 s on 32 vCPUs (AMD EPYC).", "r²SCAN relaxation and displacements, in VASP, in the small cell (96 atoms): 5,334 s on 16 vCPUs (AMD EPYC).", "PBEsol relaxation and displacements, in VASP, in the main cell (144 atoms): 1,398 s on 32 vCPUs (AMD EPYC).", "RPBE relaxation and displacements, in VASP, in the main cell (144 atoms): 2,282 s on 32 vCPUs (AMD EPYC).", "r²SCAN single point at another spin, in VASP, in the main cell (144 atoms): 414 s on 32 vCPUs (AMD EPYC)."]}